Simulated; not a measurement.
{"property": "how strain changes a point defect's energies", "host": "zinc-blende GaAs", "formula": "GaAs", "defect": "O on a site of As paired with Si on a site of As", "symbol": "O_As–Si_As", "method": "Plane-wave PAW DFT, in a supercell of 256 sites with one k-point away from Γ, Gaussian smearing of 0.01 eV and no symmetry, at 0 K and without vibrations, dispersion or spin–orbit coupling. Each charge starts from its own lowest site, structure and spin, which a search of many sites, rebonded shapes and random moves had found in r²SCAN and HSE06, without strain and with an older build. Other low shapes or spins were tried again here, and any that came lower was taken. HSE06 relaxed the atoms to 0.005 eV/Å without strain, and to 0.01 at each strain of the series. DD-r²SCAN and r²SCAN each moved the atoms again, without strain. Each method has its own lattice and elastic constants, and its cutoff's middle is 510 eV in HSE06, 570 eV in DD-r²SCAN and 570 eV in r²SCAN. DD-r²SCAN is a dielectric-dependent global hybrid on r²SCAN, whose 8.6% of exact exchange is the inverse of r²SCAN's optical permittivity. G₀W₀ gives only the slope of the host's gap, on r²SCAN's orbitals and lattice and among 6×6×6 k-points, and warned that its gap or screening isn't converged. Each relaxed cell was searched for lower electronic states. A strained one starts from the unstrained structure and magnetic order, so another form may come lower under strain. Dipoles come from the stress less the perfect supercell's, averaged over the defect's own symmetry.", "known_error": "Against measurements, and as a share of their mean size, HSE06 missed the volumes of 12 dopants in Si, Ge, GaAs and diamond by 20% on average, the pressure shifts of 16 levels in Si, Ge, GaAs and InP by 19%, and the traceless dipoles of 6 defects in Si and diamond by 26%, with every clear sign right. Most of those levels' shifts are largely the band's own. No other host was checked, and so no oxide or nitride.", "definitions": "Strain and stress are positive in tension. The conventional cell's a lies along x and its b in the plane of x and y, and tensors are listed as xx, yy, zz, yz, xz and xy. The elastic dipole is minus the formation energy's slope in the strain, with the atoms' chemical potentials fixed. The relaxation volume is that energy's slope in the pressure, where 1 Å³ is 6.24 meV/GPa. It's the crystal's change of volume at a fixed number of sites. An atom's listed neighbours are only its nearest, and may leave out bonds that are over about a tenth longer. Under biaxial strain the crystal is a film on the named plane with a free face, and under uniaxial stress a bar along the named direction with free sides, both by linear elasticity. Slopes are for the printed orientation under each equivalent plane or direction. The series takes at each sign the one that lowers the energy most, as if the defect could turn.", "notes": ["By the search it can also take the charge -2, at which it wasn't strained."], "host_crystal": {"space_group": "F-43m", "a_b_c_Å": {"HSE06": [5.683, 5.683, 5.683], "DD-r²SCAN": [5.658, 5.658, 5.658], "r²SCAN": [5.668, 5.668, 5.668]}, "volume_per_atom_Å3": {"HSE06": 22.95, "DD-r²SCAN": 22.64, "r²SCAN": 22.76}, "bulk_modulus_GPa": {"HSE06": 72, "DD-r²SCAN": 75, "r²SCAN": 72}, "elastic_constants_in_HSE06_GPa": {"C11": 117, "C12": 50, "C44": 60}, "band_gap_eV": {"HSE06": 1.29, "DD-r²SCAN": 1.4, "r²SCAN": 0.96}, "gap_under_pressure_meV_per_GPa": {"HSE06": 118.0, "DD-r²SCAN": 113.3, "r²SCAN": 110.7, "G₀W₀": 123.9}}, "states": [{"charge": 0, "net_spin_μB": 0, "structure_in_HSE06": {"point_group_within_0.04_Å": "m", "in_words": "One Si has 4 Ga at 2.34 to 2.41 Å, and lies on a site of As, which in the perfect crystal has 4 neighbours at a mean 2.46 Å. One O has 3 Ga at 2.01 to 2.02 Å, and lies 0.53 Å from a site of As, which in the perfect crystal has 4 neighbours at a mean 2.46 Å. The host's other largest moves are Ga by 0.48 Å, Ga by 0.35 Å, Ga by 0.32 Å and Ga by 0.32 Å.", "nearest_atoms_Å": ["Si -0.13 1.59 -1.59", "O 0.13 -1.59 1.59", "Ga -1.30 -2.58 2.58", "Ga 1.14 -2.58 0.15", "Ga 1.14 -0.15 2.58", "Ga -1.82 0.44 -0.44", "Ga 1.20 0.15 -2.94", "Ga 1.20 2.94 -0.15", "Ga -1.59 2.95 -2.95"]}, "Bader_charges_and_volumes_in_HSE06": "Si -0.26 e and 24.3 Å³; O -1.31 e and 17.7 Å³; the perfect host's As -0.81 e and 29.4 Å³; the perfect host's Ga +0.81 e and 16.5 Å³", "elastic_dipole_eV": {"HSE06": [-6.5, -7.4, -7.4, -3.3, 3.8, -3.8], "DD-r²SCAN": [-6.8, -7.7, -7.7, -3.1, 3.7, -3.7], "r²SCAN": [-6.6, -7.6, -7.6, -3.0, 3.5, -3.5]}, "relaxation_volume_Å3": {"HSE06": -15.8, "DD-r²SCAN": -15.9, "r²SCAN": -16.0}, "slopes_of_the_formation_energy": {"meV_per_%_of_biaxial_strain": {"(0 0 1), (0 1 0)": {"HSE06": 76, "DD-r²SCAN": 79, "r²SCAN": 77}, "(1 0 0)": {"HSE06": 93, "DD-r²SCAN": 97, "r²SCAN": 95}}, "meV_per_%_of_strain_under_uniaxial_stress": {"[1 1 0], [1 0 -1]": {"HSE06": 76, "DD-r²SCAN": 76, "r²SCAN": 74}, "[1 -1 0], [1 0 1]": {"HSE06": -1, "DD-r²SCAN": 1, "r²SCAN": 2}, "[0 1 1]": {"HSE06": 79, "DD-r²SCAN": 80, "r²SCAN": 77}, "[0 1 -1]": {"HSE06": 12, "DD-r²SCAN": 16, "r²SCAN": 16}}}}], "agreement_of_the_methods": "Each of the defect's volumes and slopes has 3 methods. Of the 6 that aren't close to zero, they agree on every sign, and their range is a median 3% of the largest size. With r²SCAN in a supercell of 440 sites with its own shape and k-point, the relaxation volume of the charge 0 is -16.2 Å³ against -16.0, which differs by 1% of the host's volume per atom. Its dipole's components change by up to 0.1 eV and its principal values by 0.1, of at most 10.7.", "series_in_HSE06": {"hydrostatic_pressure": {"volume_change_%": [-1.5, 0.0, 1.5], "pressure_GPa": [1.12, 0.0, -1.04], "band_gap_eV": [1.413, 1.285, 1.158], "charge_0": {"change_in_formation_energy_meV": [-112, 0, 102], "mean_distance_from_Si_to_its_4_nearest_Ga_Å": [2.367, 2.377, 2.388], "mean_distance_from_O_to_its_3_nearest_Ga_Å": [2.006, 2.014, 2.021]}}, "biaxial_strain_on_(0 0 1)_unless_another_is_named": {"strain_%": [-2.0, -1.0, 0.0, 1.0, 2.0], "stress_GPa": [-2.67, -1.29, 0.0, 1.2, 2.32], "volume_change_per_unit_strain": 1.15, "band_gap_eV": [1.393, 1.343, 1.285, 1.115, 0.947], "charge_0": {"plane": ["(1 0 0)", "(1 0 0)", null, "(0 0 1)", "(0 0 1)"], "change_in_formation_energy_meV": [-217, -100, 0, 70, 129], "mean_distance_from_Si_to_its_4_nearest_Ga_Å": [2.366, 2.372, 2.377, 2.386, 2.396], "mean_distance_from_O_to_its_3_nearest_Ga_Å": [2.001, 2.007, 2.014, 2.018, 2.025]}}, "uniaxial_stress_along_[1 1 0]_unless_another_is_named": {"strain_%": [-1.0, 0.0, 1.0], "stress_GPa": [-1.25, 0.0, 1.19], "volume_change_per_unit_strain": 0.56, "band_gap_eV": [1.271, 1.285, 1.201], "charge_0": {"direction": ["[0 1 1]", null, "[1 -1 0]"], "change_in_formation_energy_meV": [-81, 0, -6], "mean_distance_from_Si_to_its_4_nearest_Ga_Å": [2.373, 2.377, 2.382], "mean_distance_from_O_to_its_3_nearest_Ga_Å": [2.008, 2.014, 2.014]}}}, "run_times": ["r²SCAN relaxation and search for lower states of the perfect supercell, in the DFT code, 2 runs (256 to 440 atoms): 332 to 1,329 s each on 32 vCPUs (AMD EPYC).", "r²SCAN relaxation, in the DFT code, 2 runs (256 atoms): 281 to 362 s each on 32 vCPUs (AMD EPYC 9755).", "HSE06 relaxation and search for lower states of the perfect supercell, in the DFT code (256 atoms): 126 s on one H200.", "HSE06 relaxation and search for lower states, in the DFT code (256 atoms): 136 s on one H100.", "HSE06 relaxations and searches for lower states under strain of the perfect supercell, in the DFT code (256 atoms): 252 s on one H100.", "HSE06 relaxations and searches for lower states under strain of the perfect supercell, in the DFT code, 4 runs (256 atoms): 247 to 463 s each on one H200.", "HSE06 relaxations and searches for lower states under strain, in the DFT code (256 atoms): 1,044 s on one H100.", "DD-r²SCAN relaxation and search for lower states of the perfect supercell, in the DFT code (256 atoms): 180 s on one H100.", "DD-r²SCAN relaxation and search for lower states, in the DFT code (256 atoms): 172 s on one H100.", "r²SCAN relaxation and search for lower states, in the DFT code, 2 runs (256 to 440 atoms): 716 to 2,954 s each on 32 vCPUs (AMD EPYC 9755, Intel Xeon).", "r²SCAN relaxation and search for lower states of the perfect supercell, in the DFT code, in which at least one calculation stopped for want of memory (440 atoms): 802 s on 32 vCPUs (AMD EPYC 9755).", "r²SCAN relaxation and search for lower states, in the DFT code, in which at least one calculation stopped for want of memory: 1,165 s on 32 vCPUs (AMD EPYC 9755)."]}